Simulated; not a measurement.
{"formula": "ThPd5Cu2", "space_group": "I4/mmm", "property": "orbital make-up of the electronic states", "method": {"name": "r²SCAN, with Löwdin's projections of the states", "program": "our DFT code", "known_error": "In our tests on 61 crystals, our DFT code and VASP agreed within 0.05 eV on a centre and 1 point on a share nine times in ten, but another choice of orbitals often changes a share by 10 to 60% of itself, and typically moves a centre by 0.1 eV, or by 0.3 for an early metal's d and 0.7 for a metal's p."}, "notes": ["Our DFT code projects the states on free atoms' orbitals, made orthogonal by Löwdin's method, and our own script averages over energy, so counts and shares are approximate.", "A shell's centre is the mean energy of the middle 80% of its filled states, over all its element's atoms, and its marks are the means around their 10% and 90% points. Its count includes its share of the bonds, so a formally empty shell has one too.", "Energies are from the Fermi level, and states are counted down to −12 eV, or −17 for Th 6d. A shell may have gaps between its marks, so its centre is a mean and needn't be a level. Weight in a distant band can pull a mark far out, and the centre too.", "Densities of states are of both spins, and are converged to about 5%, except beside narrow peaks and in dips. Those at the Fermi level are averaged over about 0.1 eV, so beside a steep edge they take in its tail.", "The d shell of Th is wide enough to take in part of the neighbours' states, so its weight in the filled states and at the Fermi level can be too high.", "The f shell of Th is empty in the free atom, so its count is mixed in from other states, and its weight in the filled states and at the Fermi level depends much on the projection.", "These states are calculated without spin–orbit coupling, which would split Th 5f and Th 6d."], "caution": "Some of these results are doubtful; see the notes after them.", "values": {"filled_shells": {"Th 6d": {"electrons_per_atom": 2.7, "centre_eV": -3.77, "lower_mark_eV": -5.5, "upper_mark_eV": -1.2}, "Th 5f": {"electrons_per_atom": 0.7, "centre_eV": -3.08, "lower_mark_eV": -4.8, "upper_mark_eV": -1.2}, "Pd 4d": {"electrons_per_atom": 9.3, "centre_eV": -3.45, "lower_mark_eV": -5.1, "upper_mark_eV": -1.7}, "Cu 3d": {"electrons_per_atom": 9.8, "centre_eV": -2.5, "lower_mark_eV": -4.3, "upper_mark_eV": -1.4}}, "states_at_the_fermi_level_per_eV_per_atom": 0.22, "mean_states_per_eV_per_atom_in_ranges_from_the_fermi_level": {"−1.5 to 0 eV": 0.59, "−0.3 to 0 eV": 0.095, "0 to 0.3 eV": 0.42, "0 to 1.5 eV": 0.38}, "shares_at_the_fermi_level_percent": {"Pd 4d": 24, "Th 6d": 22, "Cu 3d": 10, "Th 5f": 3, "the rest": 42}, "states_at_the_fermi_level_per_eV_per_atom_of_its_element": {"Th 6d": 0.38, "Th 5f": 0.045, "Pd 4d": 0.082, "Cu 3d": 0.088}}, "structure": {"cell": {"a": 4.215, "c": 14.208}, "sites": [["Th", "2a", 0, 0, 0], ["Pd", "2b", 0, 0, 0.5], ["Pd", "8g", 0, 0.5, 0.1421], ["Cu", "4e", 0, 0, 0.2515]], "relaxed_in": "r²SCAN", "starting_structure": "a guess, made by putting other elements into another crystal's structure, and relaxing or resizing it with learned potentials"}, "ground_state": {"method": "r²SCAN", "program": "our DFT code", "energy_above_hull_meV_per_atom": 0, "magnetic_order": "none"}, "notes_on_the_results": {"notes": ["Within 1.5 eV of the Fermi level the density of states, per eV and atom and averaged over about 0.1 eV, is highest (2.04) at −1.35 eV. Within 1.5 eV of the Fermi level it is lowest (0.069) at −0.25 eV.", "The rest of the states lies in shells that aren't named, such as most elements' outer s, or in no orbital, as between the atoms. At the Fermi level it is so large that the named shells are a poor description. Most metals' empty p shells aren't projected on, so their neighbours' counts and shares take in part of that weight."]}, "run_times": {"this_property": ["Our DFT code, r²SCAN single point with density of states (8 atoms, 9×9×9 k-mesh, 16×16×16 k-mesh for the density of states): 21 s on 16 vCPUs (Intel Xeon)."]}}